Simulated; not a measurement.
{"material": "C2/m Al₂O₃(100) on Fm-3m NiO(100)", "family": "junctions of semiconductors and insulators", "design": {"substrate": "NiO", "film": "Al2O3 C2/m", "fit": 1}, "method": "One abrupt interface between two stoichiometric slabs in vacuum, at 0 K, with the film strained to the substrate. Indices are on the axes of each space group's standard setting. Each crystal was relaxed beforehand in r²SCAN+rVV10 in VASP. The learned potential PET-MAD ranked its faces and endings, and with D3 chose the arrangement, and but for magnetic metals and some other magnets set the film's thinning and inner displacements and each slab's far face, which DFT holds as they are. r²SCAN+rVV10 in our DFT code (PAW, 480 eV, dipole correction) relaxed up to 6 Å on each side of the interface, and the same atoms of each slab alone, for up to three pairs of endings. The values are those of the pair with the highest work of separation less the cost of its two cuts, which is the potential's less what the bare slabs gain in DFT. Band edges are those of the unstrained bulk crystals in HSE06, plus any spin–orbit shift from r²SCAN in VASP, lined up by the atoms' potentials in each slab's middle, and followed to the interface along any field there.", "check_against_measurements": {"summary": "The valence offsets were compared with published measurements on 103 pairs, whatever face was measured, and the conduction offsets on 40, many of them derived from measured gaps. They were 0.91 and 0.93 eV off (root mean square). Half of the valence offsets were within 0.38 eV, but 19 missed by over 1 eV, and the worst by 3.9 eV. Sorted afterwards, those with a face that is said to be made neutral by a partly filled plane, or with a warning of a field, did no better than predicting no change, and those with a gap of over 6 eV were about 1.2 eV off. The work and the dipole are unchecked. About a fifth of the library was added after this comparison: most of its magnets, ordered alloys and semimetals, every crystal of over 24 atoms, and those with Pr, Nd or a noble gas.", "properties": {"valence offset": {"bar": "missed, with a mean error in a change of 0.92 eV, against a bar of 0.35 and 1.76 for predicting no change", "least_change_taken_as_resolved": "0.95 eV"}, "conduction offset": {"bar": "missed, with a mean error in a change of 0.70 eV, against a bar of 0.35 and 1.42 for predicting no change", "least_change_taken_as_resolved": "0.95 eV"}}}, "known_limit": "Our DFT code often warns that a k-mesh, which is shifted off Γ, lacks the crystal's symmetry. For 107 bulk crystals with that warning, the HSE06 gaps were within 0.1 eV of VASP's. Its effect on the slabs is untested.", "warnings": ["HSE06 can miss a magnet's gap by over 1 eV. It makes those of iron(III)'s and chromium(III)'s oxides too wide, and those of manganese(II)'s compounds too narrow.", "Nothing tests how far the two crystals would react in time, or whether this interface could be grown. Other faces, endings or oxygen contents can give very different values."], "substrate": {"formula": "NiO", "space_group": "Fm-3m", "lattice_lengths_A": [4.149, 4.149, 4.149], "face": "(100)", "cells_in_the_ending": 1, "outer_planes_before_relaxing": "Ni₂O₂, Ni₂O₂ at 2.1 Å", "on_the_relaxed_bare_face": "each element's outermost atom lies at a depth of 0.0 Å for O and 0.0 Å for Ni", "space_group_note": "The group is that without the spins. The cell was relaxed in a magnetic order of lower symmetry.", "hse06_gap_eV": 4.63, "r2scan_rvv10_gap_without_spin_orbit_coupling_eV": 2.4, "spin_orbit_coupling_included": false, "bare_ionisation_energy_eV": 6.07, "bare_electron_affinity_eV": 1.44}, "film": {"formula": "Al2O3", "space_group": "C2/m", "lattice_lengths_A": [11.754, 2.903, 5.61], "face": "(100)", "cells_in_the_ending": 1, "outer_planes_before_relaxing": "AlO₂, Al at 0.9 Å, O₂ at 2.0 Å", "on_the_relaxed_bare_face": "each element's outermost atom lies at a depth of 0.0 Å for O and 0.3 Å for Al", "note": "The lattice lengths are the unstrained crystal's, and the bare levels the strained film's.", "hse06_gap_eV": 6.64, "r2scan_rvv10_gap_without_spin_orbit_coupling_eV": 5.57, "spin_orbit_coupling_included": false, "bare_ionisation_energy_eV": 7.9, "bare_electron_affinity_eV": 1.27}, "fit": "1 cell of Al₂O₃(100) on 1 of NiO(100), with [010] along [011], in 17.2 Å² and 76 atoms; the film is strained by +4.5% and +1.1% in the plane and −3.0% along its normal", "values": {"valence_offset_eV": -1.39, "conduction_offset_eV": 0.62, "work_of_separation_J_per_m2": 2.38, "shortest_distance_across_A": 1.94, "interface_dipole_eV": 0.45, "alignment": "straddling (type I), with the lower conduction edge in NiO and the higher valence edge in NiO"}, "standard_errors": {}, "definitions": {"valence_offset_eV": "The film's valence edge less the substrate's.", "conduction_offset_eV": "The film's conduction edge less the substrate's.", "work_of_separation_J_per_m2": "The energy to part the interface into two relaxed slabs, with the film still strained.", "shortest_distance_across_A": "The shortest distance between an atom of the substrate and one of the film.", "interface_dipole_eV": "How far joining raises the film's levels against the substrate's, from where a common vacuum level puts them."}, "search": ["the learned potential PET-MAD, with D3's dispersion, relaxed 32 placings, and has a work of separation of 2.38 J/m² for this one", "NiO ends, before relaxing and in one cell of its face, in Ni₂O₂, Ni₂O₂ at 2.1 Å", "Al₂O₃ ends, before relaxing and in one cell of its face, in AlO₂, Al at 0.9 Å, O₂ at 2.0 Å", "the potential has no spin, and was given Mg in place of Ni"], "other_endings": [], "bonding": "shortest distance across 1.94 Å (Al–O, the film's atom first); contacts within 1.17 times their covalent radii and 0.7 Å of both atoms' shortest: Al–O 5.8 per nm² at 1.94 Å, O–Ni 11.6 per nm² at 2.05 Å", "magnetism": ["bulk NiO is antiferromagnetic, with 1.6 µB on Ni, which came lowest from 3 collinear starts in VASP's r²SCAN before it was relaxed, by 170 meV for each magnetic atom; longer and non-collinear orders weren't tried, and the real crystal's may differ", "in our DFT code's spheres, which differ from VASP's, its magnetic atoms nearest the interface have 1.6 µB on Ni, against 1.6 µB on Ni at the bare face; inside the slab they have 1.6 µB on Ni", "NiO's cells are counted as magnetic ones, and its slab's moments needn't cancel", "with spins started as in the bulk, the joined cell has 0.0 µB, and its parts 0.0"], "moments_of_the_structures_atoms_bohr_magnetons": [1.56, 0.06, -1.56, -0.06, 1.58, -0.03, -1.58, 0.03, 1.56, -0.0, -1.57, 0.0, 1.57, -0.0, -1.57, 0.0, 1.57, 0.0, -1.57, 0.0, 1.57, -0.0, -1.57, -0.0, 1.57, -0.01, -1.57, -0.01, 1.57, -0.0, -1.58, 0.0, 1.58, -0.03, -1.58, 0.06, 0.0, 0.0, 0.0, -0.0, 0.0, 0.0, -0.0, 0.0, -0.0, 0.0, 0.0, 0.0, -0.0, -0.0, 0.0, 0.0, 0.0, 0.0, 0.0, 0.0, -0.0, 0.0, -0.0, -0.0, 0.0, 0.0, -0.0, 0.0, 0.0, 0.0, 0.0, -0.0, 0.0, 0.0, 0.0, 0.0, -0.0, -0.0, 0.04, -0.04], "structure": {"cell_A": [[2.936, 0.0, 0.0], [0.0, 5.862, 0.0], [0.0, 0.0, 53.76]], "symbols": "Ni O Ni O Ni O Ni O Ni O Ni O Ni O Ni O Ni O Ni O Ni O Ni O Ni O Ni O Ni O Ni O Ni O Ni O O O Al Al O O Al Al O O O O Al Al O O Al Al O O O O Al Al O O Al Al O O O O Al Al O O Al Al O O", "substrate_atoms": 36, "positions_from_the_learned_potential_A": [[2.93, 5.84, 7.33], [1.47, 1.44, 7.32], [2.93, 2.91, 7.33], [1.47, 4.37, 7.32], [1.47, 1.44, 9.43], [2.93, 2.91, 9.45], [1.47, 4.37, 9.43], [2.93, 5.84, 9.45], [2.94, 2.91, 11.53], [1.47, 4.37, 11.55], [2.94, 5.84, 11.53], [1.47, 1.44, 11.55], [1.47, 4.37, 13.64], [0.0, 5.84, 13.64], [1.47, 1.44, 13.64], [0.0, 2.91, 13.64], [0.0, 5.84, 15.72], [1.47, 1.45, 15.72], [0.0, 2.91, 15.72], [1.47, 4.38, 15.72], [1.47, 1.45, 17.79], [0.0, 2.92, 17.79], [1.47, 4.38, 17.79], [0.0, 5.85, 17.79], [0.0, 2.91, 19.9], [1.47, 4.38, 19.89], [0.0, 5.85, 19.9], [1.47, 1.45, 19.88], [1.47, 4.38, 21.99], [0.0, 0.0, 21.98], [1.47, 1.45, 22.01], [0.0, 2.9, 21.98], [0.0, 5.79, 24.11], [1.47, 1.45, 24.2], [0.0, 2.97, 24.1], [1.47, 4.38, 24.01], [1.47, 1.79, 46.44], [1.48, 4.29, 46.42], [0.01, 3.04, 46.18], [1.47, 0.11, 45.7], [0.01, 0.13, 44.71], [0.01, 3.02, 44.37], [1.47, 3.06, 43.43], [0.01, 0.03, 42.84], [1.47, 4.69, 42.73], [1.47, 1.41, 42.65], [0.01, 0.19, 40.93], [0.0, 2.81, 40.83], [1.47, 1.59, 40.77], [0.0, 4.44, 40.1], [1.47, 4.49, 39.13], [1.47, 1.47, 38.93], [0.01, 1.53, 37.97], [1.47, 4.38, 37.29], [0.0, 3.16, 37.23], [0.0, 5.78, 37.13], [1.47, 4.56, 35.4], [1.47, 1.32, 35.3], [0.0, 0.1, 35.24], [1.47, 2.95, 34.57], [0.0, 3.01, 33.6], [0.01, 5.85, 33.4], [1.47, 0.04, 32.44], [0.0, 2.89, 31.77], [1.47, 1.67, 31.71], [1.47, 4.29, 31.6], [0.0, 3.07, 29.86], [0.0, 5.68, 29.77], [1.47, 4.47, 29.73], [0.0, 1.45, 29.04], [1.47, 1.47, 28.06], [1.47, 4.36, 27.87], [0.0, 4.38, 26.93], [1.47, 1.46, 26.21], [0.0, 0.14, 26.13], [0.0, 2.76, 26.12]], "relaxed_positions_A": [[2.93, 5.84, 7.33], [1.47, 1.44, 7.32], [2.93, 2.91, 7.33], [1.47, 4.37, 7.32], [1.47, 1.44, 9.43], [2.93, 2.91, 9.45], [1.47, 4.37, 9.43], [2.93, 5.84, 9.45], [2.94, 2.91, 11.53], [1.47, 4.37, 11.55], [2.94, 5.84, 11.53], [1.47, 1.44, 11.55], [1.47, 4.37, 13.64], [0.0, 5.84, 13.64], [1.47, 1.44, 13.64], [0.0, 2.91, 13.64], [0.0, 5.84, 15.72], [1.47, 1.45, 15.72], [0.0, 2.91, 15.72], [1.47, 4.38, 15.72], [1.47, 1.45, 17.79], [0.0, 2.92, 17.79], [1.47, 4.38, 17.79], [0.0, 5.85, 17.79], [0.0, 2.92, 19.88], [1.47, 4.38, 19.88], [0.0, 5.85, 19.88], [1.47, 1.45, 19.89], [1.47, 4.39, 21.96], [0.0, 0.01, 21.97], [1.47, 1.45, 21.98], [0.0, 2.9, 21.97], [0.0, 5.81, 24.05], [1.47, 1.45, 24.21], [0.0, 2.96, 24.04], [1.47, 4.39, 23.97], [1.47, 1.79, 46.4], [1.47, 4.29, 46.38], [0.01, 3.04, 46.15], [1.47, 0.11, 45.66], [0.0, 0.13, 44.67], [0.0, 3.02, 44.34], [1.47, 3.06, 43.39], [0.01, 0.03, 42.8], [1.47, 4.69, 42.69], [1.47, 1.41, 42.62], [0.0, 0.19, 40.89], [0.0, 2.81, 40.79], [1.47, 1.59, 40.73], [0.0, 4.44, 40.06], [1.47, 4.5, 39.09], [1.47, 1.48, 38.89], [0.01, 1.54, 37.93], [1.47, 4.38, 37.26], [0.0, 3.17, 37.19], [0.0, 5.78, 37.09], [1.47, 4.57, 35.36], [1.47, 1.32, 35.26], [0.0, 0.1, 35.2], [1.47, 2.95, 34.53], [0.0, 3.01, 33.57], [0.01, 5.85, 33.36], [1.47, 0.05, 32.4], [0.0, 2.89, 31.73], [1.47, 1.68, 31.67], [1.47, 4.29, 31.57], [0.0, 3.07, 29.83], [0.0, 5.68, 29.75], [1.47, 4.47, 29.68], [0.0, 1.44, 28.99], [1.47, 1.48, 28.02], [1.47, 4.36, 27.83], [0.0, 4.38, 26.87], [1.47, 1.46, 26.15], [0.0, 0.15, 26.1], [0.0, 2.76, 26.08]], "largest_force_eV_per_A": 0.028}, "run_times": ["structure search with the learned potential PET-MAD and D3 (76 atoms): 299 s on 16 vCPUs (AMD EPYC).", "r²SCAN+rVV10 potentials and edges of a bulk crystal in our DFT code, 2 runs (4 to 10 atoms): 5 to 7 s each on 16 vCPUs (AMD EPYC, Intel Xeon).", "HSE06 band edges of a bulk crystal in our DFT code, 2 runs (4 to 10 atoms): 9 to 27 s each on 16 vCPUs (AMD EPYC, Intel Xeon).", "r²SCAN+rVV10 relaxation of a slab in our DFT code, 3 runs (36 to 76 atoms): 78 to 629 s each on 16 vCPUs (Intel Xeon).", "r²SCAN+rVV10 single point of a slab in our DFT code, 3 runs (36 to 76 atoms): 20 to 163 s each on 16 vCPUs (Intel Xeon)."]}